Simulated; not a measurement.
{"material": "F-43m CdSe(110) on R-3m KBiS₂(10-14)", "family": "junctions of semiconductors and insulators", "design": {"substrate": "KBiS2", "film": "CdSe F-43m", "fit": 1}, "method": "One abrupt interface between two stoichiometric slabs in vacuum, at 0 K, with the film strained to the substrate. Indices are on the axes of each space group's standard setting. Each crystal was relaxed beforehand in r²SCAN+rVV10 in VASP. The learned potential PET-MAD ranked its faces and endings, and with D3 chose the arrangement, and but for magnetic metals and some other magnets set the film's thinning and inner displacements and each slab's far face, which DFT holds as they are. r²SCAN+rVV10 in our DFT code (PAW, 480 eV, dipole correction) relaxed up to 6 Å on each side of the interface, and the same atoms of each slab alone, for up to three pairs of endings. The values are those of the pair with the highest work of separation less the cost of its two cuts, which is the potential's less what the bare slabs gain in DFT. Band edges are those of the unstrained bulk crystals in HSE06, plus any spin–orbit shift, lined up by the atoms' potentials in each slab's middle, and followed to the interface along any field there. The spin–orbit shifts of KBiS₂ are HSE06's own, on that build. They're how far the whole zone's edges move, against the mean potential, when the coupling is turned on. The spin–orbit shifts of CdSe are from r²SCAN in VASP.", "check_against_measurements": {"summary": "The valence offsets were compared with published measurements on 103 pairs, whatever face was measured, and the conduction offsets on 40, many of them derived from measured gaps. They were 0.91 and 0.93 eV off (root mean square). Half of the valence offsets were within 0.38 eV, but 19 missed by over 1 eV, and the worst by 3.9 eV. Sorted afterwards, those with a face that is said to be made neutral by a partly filled plane, or with a warning of a field, did no better than predicting no change, and those with a gap of over 6 eV were about 1.2 eV off. The work and the dipole are unchecked. About a fifth of the library was added after this comparison: most of its magnets, ordered alloys and semimetals, every crystal of over 24 atoms, and those with Pr, Nd or a noble gas.", "properties": {"valence offset": {"bar": "missed, with a mean error in a change of 0.92 eV, against a bar of 0.35 and 1.76 for predicting no change", "least_change_taken_as_resolved": "0.95 eV"}, "conduction offset": {"bar": "missed, with a mean error in a change of 0.70 eV, against a bar of 0.35 and 1.42 for predicting no change", "least_change_taken_as_resolved": "0.95 eV"}}}, "known_limit": "Our DFT code often warns that a k-mesh, which is shifted off Γ, lacks the crystal's symmetry. For 107 bulk crystals with that warning, the HSE06 gaps were within 0.1 eV of VASP's. Its effect on the slabs is untested.", "warnings": ["Nothing tests how far the two crystals would react in time, or whether this interface could be grown. Other faces, endings or oxygen contents can give very different values."], "caution": "Some of these results are doubtful; see the notes after them.", "substrate": {"formula": "KBiS2", "space_group": "R-3m", "lattice_lengths_A": [4.108, 4.108, 22.064], "face": "(10-14)", "cells_in_the_ending": 1, "outer_planes_before_relaxing": "KBiS₂, KBiS₂ at 3.1 Å", "on_the_relaxed_bare_face": "each element's outermost atom lies at a depth of 0.0 Å for K, 0.1 Å for S and 0.3 Å for Bi", "hse06_gap_eV": 1.55, "r2scan_rvv10_gap_without_spin_orbit_coupling_eV": 1.78, "spin_orbit_coupling_included": true, "bare_ionisation_energy_eV": 5.11, "bare_electron_affinity_eV": 3.56}, "film": {"formula": "CdSe", "space_group": "F-43m", "lattice_lengths_A": [6.111, 6.111, 6.111], "face": "(110)", "cells_in_the_ending": 1, "outer_planes_before_relaxing": "CdSe, CdSe at 2.2 Å", "on_the_relaxed_bare_face": "each element's outermost atom lies at a depth of 0.0 Å for Se and 0.7 Å for Cd", "note": "The lattice lengths are the unstrained crystal's, and the bare levels the strained film's.", "hse06_gap_eV": 1.39, "r2scan_rvv10_gap_without_spin_orbit_coupling_eV": 1.01, "spin_orbit_coupling_included": true, "bare_ionisation_energy_eV": 6.16, "bare_electron_affinity_eV": 4.77}, "fit": "4 cells of CdSe(110) on 3 of KBiS₂(10-14), with [1-10] along [20-2-1], in 107.9 Å² and 172 atoms; the film is strained by +1.3% and +0.8% in the plane and −0.9% along its normal", "values": {"valence_offset_eV": 0.11, "conduction_offset_eV": -0.05, "work_of_separation_J_per_m2": 0.45, "shortest_distance_across_A": 2.58, "interface_dipole_eV": 1.16, "alignment": "between types I and II, as the two conduction edges are nearly level"}, "standard_errors": {}, "definitions": {"valence_offset_eV": "The film's valence edge less the substrate's.", "conduction_offset_eV": "The film's conduction edge less the substrate's.", "work_of_separation_J_per_m2": "The energy to part the interface into two relaxed slabs, with the film still strained.", "shortest_distance_across_A": "The shortest distance between an atom of the substrate and one of the film.", "interface_dipole_eV": "How far joining raises the film's levels against the substrate's, from where a common vacuum level puts them."}, "search": ["the learned potential PET-MAD, with D3's dispersion, relaxed 32 placings, and has a work of separation of 0.47 J/m² for this one", "KBiS₂ ends, before relaxing and in one cell of its face, in KBiS₂, KBiS₂ at 3.1 Å", "CdSe ends, before relaxing and in one cell of its face, in CdSe, CdSe at 2.2 Å"], "other_endings": [], "bonding": "shortest distance across 2.58 Å (Cd–S, the film's atom first); contacts within 1.17 times their covalent radii and 0.7 Å of both atoms' shortest: Cd–S 1.9 per nm² at 2.58–2.59 Å, Se–Bi 1.9 per nm² at 2.98–3.04 Å, Se–K 2.8 per nm² at 3.08–3.70 Å, Cd–K 0.9 per nm² at 3.99 Å", "structure": {"cell_A": [[0.0, 8.752, 0.0], [-12.324, 0.0, 0.0], [0.0, 0.0, 56.0]], "symbols": "S K Bi S S K Bi S S K Bi S S K Bi S S K Bi S S K Bi S S K Bi S S K Bi S S K Bi S S K Bi S S K Bi S S K Bi S S K Bi S S K Bi S S K Bi S S K Bi S S K Bi S S K Bi S S K Bi S S K Bi S S K Bi S Cd Se Cd Se Cd Se Cd Se Cd Se Cd Se Cd Se Cd Se Cd Se Cd Se Cd Se Cd Se Cd Se Cd Se Cd Se Cd Se Cd Se Cd Se Cd Se Cd Se Cd Se Cd Se Cd Se Cd Se Cd Se Cd Se Cd Se Cd Se Cd Se Cd Se Cd Se Cd Se Cd Se Cd Se Cd Se Cd Se Cd Se Cd Se Cd Se Cd Se Cd Se Cd Se Cd Se Cd Se", "substrate_atoms": 84, "positions_from_the_learned_potential_A": [[-6.16, 8.37, 6.86], [-4.1, 5.93, 6.75], [-4.11, 1.42, 7.05], [-6.16, 3.55, 7.1], [-4.11, 1.49, 9.65], [-6.16, 7.83, 9.91], [-6.16, 3.57, 9.78], [-4.11, 5.46, 10.0], [-6.16, 3.45, 12.76], [-4.11, 1.04, 12.9], [-4.11, 5.41, 12.9], [-6.16, 7.38, 13.04], [-4.11, 5.38, 15.75], [-6.16, 2.97, 15.89], [-6.16, 7.34, 15.89], [-4.11, 0.56, 16.03], [-6.16, 7.31, 18.74], [-4.11, 4.9, 18.88], [-4.11, 0.52, 18.88], [-6.16, 2.49, 19.02], [-4.1, 0.47, 21.73], [-6.17, 6.86, 21.95], [-6.14, 2.38, 21.96], [-4.1, 4.43, 22.08], [-6.1, 2.38, 24.72], [-8.42, 0.06, 25.51], [-8.32, 4.51, 24.73], [-6.38, 6.39, 25.03], [-2.05, 8.37, 6.86], [-12.32, 5.93, 6.75], [-0.0, 1.42, 7.05], [-2.05, 3.55, 7.1], [-12.32, 1.49, 9.65], [-2.05, 7.83, 9.91], [-2.05, 3.57, 9.78], [-12.32, 5.46, 10.0], [-2.05, 3.45, 12.76], [-0.0, 1.04, 12.9], [-0.0, 5.41, 12.9], [-2.05, 7.38, 13.04], [-0.0, 5.38, 15.75], [-2.05, 2.97, 15.89], [-2.05, 7.34, 15.89], [-0.0, 0.56, 16.03], [-2.05, 7.31, 18.74], [-0.0, 4.9, 18.88], [-0.0, 0.52, 18.88], [-2.05, 2.49, 19.02], [-0.0, 0.49, 21.71], [-2.04, 6.83, 21.98], [-2.07, 2.49, 21.92], [-0.03, 4.43, 22.02], [-2.11, 2.43, 24.75], [-4.03, 8.67, 24.86], [-4.11, 4.26, 24.9], [-1.9, 6.33, 25.34], [-10.27, 8.37, 6.86], [-8.21, 5.93, 6.75], [-8.22, 1.42, 7.05], [-10.27, 3.55, 7.1], [-8.21, 1.49, 9.65], [-10.27, 7.83, 9.91], [-10.27, 3.57, 9.78], [-8.21, 5.46, 10.0], [-10.27, 3.45, 12.76], [-8.22, 1.04, 12.9], [-8.22, 5.41, 12.9], [-10.27, 7.38, 13.04], [-8.22, 5.38, 15.75], [-10.27, 2.97, 15.89], [-10.27, 7.34, 15.89], [-8.22, 0.56, 16.03], [-10.27, 7.31, 18.74], [-8.22, 4.9, 18.88], [-8.22, 0.52, 18.88], [-10.27, 2.49, 19.02], [-8.21, 0.5, 21.78], [-10.25, 6.84, 21.79], [-10.28, 2.38, 21.92], [-8.18, 4.43, 22.12], [-10.3, 2.36, 24.59], [-0.02, 0.04, 24.75], [-12.19, 4.43, 24.79], [-10.25, 6.31, 24.76], [-6.18, 2.07, 48.53], [-4.99, 4.25, 49.25], [-3.56, 4.25, 47.05], [-2.05, 2.07, 46.9], [-6.62, 2.06, 44.76], [-5.1, 4.24, 44.84], [-3.58, 4.23, 42.67], [-2.06, 2.04, 42.67], [-6.66, 2.04, 40.53], [-5.14, 4.23, 40.53], [-3.58, 4.23, 38.39], [-2.06, 2.04, 38.39], [-6.66, 2.04, 36.25], [-5.14, 4.23, 36.25], [-3.58, 4.23, 34.11], [-2.06, 2.04, 34.11], [-6.75, 2.07, 31.93], [-5.2, 4.23, 31.99], [-3.43, 4.3, 30.04], [-2.11, 2.02, 30.03], [-6.21, 2.13, 28.14], [-4.8, 4.25, 27.79], [-0.02, 2.07, 48.53], [-11.15, 4.25, 49.25], [-9.72, 4.25, 47.05], [-8.21, 2.07, 46.9], [-0.46, 2.06, 44.76], [-11.27, 4.24, 44.84], [-9.74, 4.23, 42.67], [-8.22, 2.04, 42.67], [-0.5, 2.04, 40.53], [-11.31, 4.23, 40.53], [-9.74, 4.23, 38.39], [-8.22, 2.04, 38.39], [-0.5, 2.04, 36.25], [-11.31, 4.23, 36.25], [-9.74, 4.23, 34.11], [-8.22, 2.04, 34.11], [-0.41, 2.06, 32.06], [-11.24, 4.25, 31.93], [-9.74, 4.32, 29.71], [-8.29, 2.06, 29.72], [-0.23, 2.01, 28.26], [-11.49, 4.29, 27.72], [-6.18, 6.44, 48.53], [-4.99, 8.63, 49.25], [-3.56, 8.63, 47.05], [-2.05, 6.44, 46.9], [-6.62, 6.43, 44.76], [-5.1, 8.62, 44.84], [-3.58, 8.61, 42.67], [-2.06, 6.42, 42.67], [-6.66, 6.42, 40.53], [-5.14, 8.61, 40.53], [-3.58, 8.61, 38.39], [-2.06, 6.42, 38.39], [-6.66, 6.42, 36.25], [-5.14, 8.61, 36.25], [-3.58, 8.61, 34.11], [-2.06, 6.42, 34.11], [-6.73, 6.41, 31.91], [-5.26, 8.62, 32.06], [-3.62, 8.57, 30.02], [-2.02, 6.49, 29.93], [-6.3, 6.43, 27.63], [-4.97, 8.67, 27.8], [-0.02, 6.44, 48.53], [-11.15, 8.63, 49.25], [-9.72, 8.63, 47.05], [-8.21, 6.44, 46.9], [-0.46, 6.43, 44.76], [-11.27, 8.62, 44.84], [-9.74, 8.61, 42.67], [-8.22, 6.42, 42.67], [-0.5, 6.42, 40.53], [-11.31, 8.61, 40.53], [-9.74, 8.61, 38.39], [-8.22, 6.42, 38.39], [-0.5, 6.42, 36.25], [-11.31, 8.61, 36.25], [-9.74, 8.61, 34.11], [-8.22, 6.42, 34.11], [-0.42, 6.44, 32.03], [-11.23, 8.62, 31.94], [-9.74, 8.52, 29.75], [-8.12, 6.42, 29.61], [-0.73, 6.51, 27.64], [-11.33, 8.58, 27.67]], "relaxed_positions_A": [[-6.16, 8.37, 6.86], [-4.1, 5.93, 6.75], [-4.11, 1.42, 7.05], [-6.16, 3.55, 7.1], [-4.11, 1.49, 9.65], [-6.16, 7.83, 9.91], [-6.16, 3.57, 9.78], [-4.11, 5.46, 10.0], [-6.16, 3.45, 12.76], [-4.11, 1.04, 12.9], [-4.11, 5.41, 12.9], [-6.16, 7.38, 13.04], [-4.11, 5.38, 15.75], [-6.16, 2.97, 15.89], [-6.16, 7.34, 15.89], [-4.11, 0.56, 16.03], [-6.16, 7.31, 18.74], [-4.11, 4.9, 18.88], [-4.11, 0.52, 18.88], [-6.16, 2.49, 19.02], [-4.11, 0.46, 21.73], [-6.18, 6.85, 21.93], [-6.15, 2.37, 21.94], [-4.1, 4.42, 22.08], [-6.11, 2.38, 24.74], [-8.4, 0.06, 25.4], [-8.33, 4.5, 24.72], [-6.4, 6.38, 25.02], [-2.05, 8.37, 6.86], [-12.32, 5.93, 6.75], [-0.0, 1.42, 7.05], [-2.05, 3.55, 7.1], [-12.32, 1.49, 9.65], [-2.05, 7.83, 9.91], [-2.05, 3.57, 9.78], [-12.32, 5.46, 10.0], [-2.05, 3.45, 12.76], [0.0, 1.04, 12.9], [0.0, 5.41, 12.9], [-2.05, 7.38, 13.04], [0.0, 5.38, 15.75], [-2.05, 2.97, 15.89], [-2.05, 7.34, 15.89], [0.0, 0.56, 16.03], [-2.05, 7.31, 18.74], [0.0, 4.9, 18.88], [0.0, 0.52, 18.88], [-2.05, 2.49, 19.02], [-0.0, 0.48, 21.71], [-2.05, 6.82, 21.98], [-2.07, 2.47, 21.91], [-0.04, 4.42, 22.02], [-2.12, 2.42, 24.75], [-4.06, 8.69, 24.85], [-4.11, 4.25, 24.89], [-1.9, 6.32, 25.33], [-10.27, 8.37, 6.86], [-8.21, 5.93, 6.75], [-8.22, 1.42, 7.05], [-10.27, 3.55, 7.1], [-8.21, 1.49, 9.65], [-10.27, 7.83, 9.91], [-10.27, 3.57, 9.78], [-8.21, 5.46, 10.0], [-10.27, 3.45, 12.76], [-8.22, 1.04, 12.9], [-8.22, 5.41, 12.9], [-10.27, 7.38, 13.04], [-8.22, 5.38, 15.75], [-10.27, 2.97, 15.89], [-10.27, 7.34, 15.89], [-8.22, 0.56, 16.03], [-10.27, 7.31, 18.74], [-8.22, 4.9, 18.88], [-8.22, 0.52, 18.88], [-10.27, 2.49, 19.02], [-8.22, 0.49, 21.79], [-10.25, 6.83, 21.78], [-10.29, 2.36, 21.91], [-8.19, 4.43, 22.11], [-10.31, 2.36, 24.58], [-0.03, 0.03, 24.75], [-12.2, 4.42, 24.76], [-10.27, 6.3, 24.75], [-6.16, 2.08, 48.52], [-4.97, 4.27, 49.24], [-3.53, 4.27, 47.05], [-2.02, 2.08, 46.89], [-6.6, 2.07, 44.75], [-5.08, 4.26, 44.83], [-3.55, 4.24, 42.66], [-2.04, 2.06, 42.66], [-6.64, 2.06, 40.52], [-5.12, 4.24, 40.52], [-3.55, 4.24, 38.38], [-2.04, 2.06, 38.38], [-6.64, 2.06, 36.24], [-5.12, 4.24, 36.24], [-3.55, 4.24, 34.1], [-2.04, 2.06, 34.1], [-6.74, 2.07, 31.9], [-5.19, 4.24, 32.0], [-3.43, 4.28, 30.04], [-2.09, 2.01, 30.01], [-6.2, 2.1, 28.03], [-4.81, 4.24, 27.79], [0.0, 2.08, 48.52], [-11.13, 4.27, 49.24], [-9.7, 4.27, 47.05], [-8.19, 2.08, 46.89], [-0.43, 2.07, 44.75], [-11.24, 4.26, 44.83], [-9.72, 4.24, 42.66], [-8.2, 2.06, 42.66], [-0.47, 2.06, 40.52], [-11.28, 4.24, 40.52], [-9.72, 4.24, 38.38], [-8.2, 2.06, 38.38], [-0.47, 2.06, 36.24], [-11.28, 4.24, 36.24], [-9.72, 4.24, 34.1], [-8.2, 2.06, 34.1], [-0.39, 2.06, 32.04], [-11.22, 4.25, 31.92], [-9.73, 4.32, 29.7], [-8.26, 2.07, 29.68], [-0.21, 2.01, 28.22], [-11.47, 4.29, 27.7], [-6.16, 6.46, 48.52], [-4.97, 8.64, 49.24], [-3.53, 8.64, 47.05], [-2.02, 6.45, 46.89], [-6.6, 6.44, 44.75], [-5.08, 8.63, 44.83], [-3.55, 8.62, 42.66], [-2.04, 6.43, 42.66], [-6.64, 6.43, 40.52], [-5.12, 8.62, 40.52], [-3.55, 8.62, 38.38], [-2.04, 6.43, 38.38], [-6.64, 6.43, 36.24], [-5.12, 8.62, 36.24], [-3.55, 8.62, 34.1], [-2.04, 6.43, 34.1], [-6.72, 6.41, 31.89], [-5.25, 8.63, 32.07], [-3.61, 8.58, 30.03], [-2.03, 6.49, 29.93], [-6.3, 6.42, 27.61], [-4.94, 8.65, 27.8], [0.0, 6.46, 48.52], [-11.13, 8.64, 49.24], [-9.7, 8.64, 47.05], [-8.19, 6.45, 46.89], [-0.43, 6.44, 44.75], [-11.24, 8.63, 44.83], [-9.72, 8.62, 42.66], [-8.2, 6.43, 42.66], [-0.47, 6.43, 40.52], [-11.28, 8.62, 40.52], [-9.72, 8.62, 38.38], [-8.2, 6.43, 38.38], [-0.47, 6.43, 36.24], [-11.28, 8.62, 36.24], [-9.72, 8.62, 34.1], [-8.2, 6.43, 34.1], [-0.4, 6.44, 32.01], [-11.21, 8.62, 31.94], [-9.72, 8.54, 29.74], [-8.12, 6.42, 29.61], [-0.73, 6.49, 27.63], [-11.33, 8.56, 27.67]], "largest_force_eV_per_A": 0.027}, "notes_on_the_results": {"warnings": ["The comparison with measurements had no search of the whole zone, and took every spin–orbit shift from r²SCAN, so it doesn't test how the edges of KBiS₂ are found here."]}, "run_times": ["structure search with the learned potential PET-MAD and D3 (172 atoms): 168 s on 16 vCPUs (AMD EPYC).", "r²SCAN+rVV10 potentials and edges of a bulk crystal in our DFT code, 2 runs (2 to 4 atoms): 5 to 6 s each on 16 vCPUs (AMD EPYC, Intel Xeon).", "HSE06 band edges of a bulk crystal in our DFT code, 2 runs (2 to 4 atoms): 7 to 11 s each on 16 vCPUs (AMD EPYC, Intel Xeon).", "r²SCAN+rVV10 relaxation of a slab in our DFT code, 3 runs (84 to 172 atoms): 44 to 537 s each on 16 vCPUs (AMD EPYC, Intel Xeon).", "r²SCAN+rVV10 single point of a slab in our DFT code, 3 runs (84 to 172 atoms): 40 to 577 s each on 16 vCPUs (AMD EPYC, Intel Xeon).", "HSE06 band edges of KBiS₂, at listed points and over the zone, in our DFT code (4 atoms): 15 s on 16 vCPUs (AMD EPYC).", "HSE06 band edges of KBiS₂ over the zone, without and with spin–orbit coupling, each started from r²SCAN, in our DFT code (4 atoms): 42 s on 16 vCPUs (Intel Xeon).", "HSE06 band edges of CdSe, at listed points and over the zone, in our DFT code (2 atoms): 10 s on 16 vCPUs (AMD EPYC)."]}